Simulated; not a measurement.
{"series": "Thermal ALD from Ru(EtCp)(dmpd) and O2", "what_changes": "the film or its face", "about": "These values are gathered from the members' own records, and the series may have further members that aren't given here. A pair of members is compared in the methods that have both. The methods disagree on it if two put it in opposite orders, each by more than any stated margin, and it's otherwise too close to tell if one is within that margin. Signs are counted likewise. A percentage is null where the mean size is within the margin. Agreement between methods doesn't show that they're right.", "quantities": [{"quantity": "the lowest temperature at which the film grows, limited or not, in K", "methods_and_checks": ["Our own mean-field simulations of thermal ALD on one face of the film, every 25 °C from 50 to 650 °C, with rate constants from plane-wave DFT: rev-vdW-DF2's structures and vibrations, and each functional's single points. Doses are 10 Pa of the precursor for 2 s and 100 Pa of each co-reactant for 10 s. optB88-vdW is close kin to rev-vdW-DF2, and RPBE has no dispersion, which can give a molecule a false barrier to landing. The model has only the film's own surface and buries free carbon only where a quantity says so, so it can miss the decomposition that ends a real window. It assumes that by-products never return, so that an uphill cycle can run, that a dose of Si or B limits itself, and that just one layer of a compound film can react in a cycle, and mixes freely. It also assumes that H and a co-reactant's own species don't crowd the precursor's, though in DFT's layers they do. Many windows rest on that, so a note gives rev-vdW-DF2's value with shared crowding where it differs. Each cycle has its own list of steps, whose choice can change a carbon-bearing precursor's growth hundreds of times, and decide whether there is any. A full layer can jam, since a step's products need their whole size in it, which can give a false lack of growth. Growth can be very sensitive to those sizes: making one residue 7% smaller cut one cycle's a hundredfold, and giving fragments that differ only in H their own sizes, in place of one, moved some onsets by over 200 K, in several functionals alike. Growth counts as the film's where it's near its composition, the precursor doesn't go on depositing with its residues, and no one foreign solid stays favoured, with over one atom a nm² of its foreign elements on the face, through all the doses (in unlimited growth, the precursor's) of the last cycle, or of most of the last ones where they swing. One usually is after some dose, so a real film may be impure. Growth doesn't count as self-limited where a longer dose of the precursor, or of a co-reactant with Al or Zn, was found to raise the deposit steeply, to several layers. All four functionals put every checked deposition from a halide, a carbonyl or RuO4 too far uphill, by about half of its enthalpy's mean size, so a lack of growth, or etching, may be false even where they agree. This model missed our pass mark against published processes (70% of each outcome right, and temperatures within 50 K, better than guessing their median and 75% in order). So did an earlier version, whose cases guided its changes. It ran at its own doses, on flat faces, and is fitted to no case, but wasn't built blind to any. Growth counted, self-limited or not, at any temperature that the paper tried, unless one foreign solid stayed favoured. The figures are rev-vdW-DF2's. Its new cases are too few for a pass. Of 6 processes that grew the metal, it grew it in 3, but all of those are just old cases with one more dose. In 6 that grew an oxide or a nitride, it grew no metal, but nothing else either. For 7 precursors, its temperatures of decomposition were a mean 219 K from the published ones (42% of the absolute temperature; +162 K with its sign), or 120 K (23%; +40 K) if their carbon can become graphite, against 85 K for guessing their median. Many of the published ones are only upper bounds, and one is disputed. On the old cases, which are no test of the changes, it grew the metal in 19 of the 24 that did (RPBE in 4, and rev-vdW-DF2 in 2 if every adsorbate crowds every other), and wrongly in 3 of the 11 that didn't. It was off by 78 K (16%; +58 K) in 18 lowest reported temperatures of growth, against 47 K for guessing, and by 267 K (50%; +255 K) in 8 of decomposition, or 126 K (24%; +37 K) with graphite, against 86 K. Temperatures outside 50 to 650 °C count as those ends, and without graphite 9 of the 15 precursors didn't decompose below 650 °C. Most of the processes that grew the metal burn the ligands of Ru, Rh or Ir, and none confirms the model's growth from a chloride, or of a silicide or an aluminide. The model also missed our pass mark on published processes for Co, Cu, Ni, Pt, W and four nitrides, with no silicide or aluminide among them. They were listed beforehand, but the model was then changed after runs on closely related cycles, and a few weren't calculated. In rev-vdW-DF2 it grew the metal in 13 of 15 that did (7 if every adsorbate crowds every other, and 4 in RPBE), though two of those were only a Cu precursor's own decomposition. The count stayed at 13 until more of nitrogen's steps were added, which made it 14, but that came after these results had been seen, so the gain is no test. It grew the metal in just 2 of 12 more that had been set aside as poorer tests. It grew a conducting nitride in 2 of 10 that did, and only from 450 °C. Of 28 that gave an oxide, another nitride or nothing, it wrongly grew the conductor in 11 (4 with that crowding), and nothing in 14. With O₂ or O₃ as the only co-reactant, all 12 processes of Co, Cu, Ni and W really gave oxides, but it gave the metal in 7. It was off by a mean 122 K (23% of the absolute temperature; +89 K with its sign) in 11 lowest reported temperatures of growth, most of all on the nitrides, against 79 K for guessing their median. In 11 temperatures of decomposition, many only bounds and none on Cu or Ni, it was off by 264 K (51%; +264 K), or 135 K (26%; +84 K) with graphite, against 66 K. Those figures count as 650 °C the 2 that didn't grow below that, and the 7 that didn't decompose (1 with graphite)."], "members": [{"member": "Ru(0001)", "note": "None up to 923 K in RPBE. With shared crowding, none. The cycles already deposit from 523 K in rev-vdW-DF2 (solid RuO2), 548 K in r²SCAN+rVV10 (solid RuO2) and 523 K in optB88-vdW (solid RuO2), and only the favouring of that solid keeps this from counting. How much of it would form wasn't calculated. At 375 °C rev-vdW-DF2 favours solid C after Ru(EtCp)(dmpd), by 0.73 eV an atom; and RuO2 after O2, by 0.61 eV an atom. The model keeps such atoms on top, for another dose to remove, so a real film may be less pure, or that solid. The precursor's carbon has no sink in the model's main runs, so any that stays shuts the face, and limits the growth by assumption. A lack of deposition by the precursor alone, or a window's upper end, is therefore no sign that it's stable. In the other limit, if its carbon can also become graphite with no barrier, which may be too easy, the precursor alone first goes on depositing at 250 °C in rev-vdW-DF2. Only bare C atoms and chains become graphite, so any other fragments can jam the face, and delay that by over 100 K. RuO2 leaves as fast as its vapour pressure in the model allows at 500 °C in RPBE. That rate is an upper bound, and the pressure can be several powers of ten off, so any etching, onset or end of growth there is unsure. Up to 400 °C the film is etched as RuO4 in only some functionals (350 to 400 °C in RPBE), so that may be their error.", "rev-vdW-DF2": 598.0, "r²SCAN+rVV10": 648.0, "optB88-vdW": 598.0}, {"member": "Ru(10-11)", "note": "None up to 923 K in RPBE. With shared crowding, none. At 300 °C rev-vdW-DF2 favours solid C after Ru(EtCp)(dmpd), by 0.43 eV an atom; and RuO2 after O2, by 0.68 eV an atom. The model keeps such atoms on top, for another dose to remove, so a real film may be less pure, or that solid. The precursor's carbon has no sink in the model's main runs, so any that stays shuts the face, and limits the growth by assumption. A lack of deposition by the precursor alone, or a window's upper end, is therefore no sign that it's stable. In the other limit, if its carbon can also become graphite with no barrier, which may be too easy, the precursor alone first goes on depositing at 300 °C in rev-vdW-DF2. Only bare C atoms and chains become graphite, so any other fragments can jam the face, and delay that by over 100 K. RuO3 leaves as fast as its vapour pressure in the model allows at 625 to 650 °C in r²SCAN+rVV10. That rate is an upper bound, and the pressure can be several powers of ten off, so any etching, onset or end of growth there is unsure. Up to 400 °C the film is etched as RuO4 in only some functionals (325 to 400 °C in RPBE), so that may be their error. Near or below the simulated amounts of O*, DFT's layers rebuild the face or react, so their saturation is unsure, and a real face may go on reacting.", "rev-vdW-DF2": 473.0, "r²SCAN+rVV10": 498.0, "optB88-vdW": 473.0}, {"member": "Ru(10-15)", "note": "With shared crowding, 673 K. At 300 °C rev-vdW-DF2 favours solid C after Ru(EtCp)(dmpd), by 0.08 eV an atom; and RuO2 after O2, by 0.68 eV an atom. The model keeps such atoms on top, for another dose to remove, so a real film may be less pure, or that solid. In the model all sites are alike, and each fragment and top has the best place that was found, so on this face every site can act as the step's edge, and the terraces have no paths of their own. As the precursor lands, a ligand already lets go of much of its hold on the metal, so its binding includes that, and its first barriers aren't those of the whole molecule. Whether a search finds such a form is partly chance, and can make similar precursors' binding differ by over 2 eV. The precursor's carbon has no sink in the model's main runs, so any that stays shuts the face, and limits the growth by assumption. A lack of deposition by the precursor alone, or a window's upper end, is therefore no sign that it's stable. In the other limit, if its carbon can also become graphite with no barrier, which may be too easy, the precursor alone first goes on depositing at 275 °C in rev-vdW-DF2. Only bare C atoms and chains become graphite, so any other fragments can jam the face, and delay that by over 100 K. RuO2 or RuO3 leaves as fast as its vapour pressure in the model allows at 550 to 650 °C in rev-vdW-DF2; 600 to 650 °C in r²SCAN+rVV10; 525 to 650 °C in optB88-vdW; 400 to 575 °C in RPBE. That rate is an upper bound, and the pressure can be several powers of ten off, so any etching, onset or end of growth there is unsure. Up to 400 °C the film is etched as RuO4 in only some functionals (250 to 400 °C in RPBE), so that may be their error. Near or below the simulated amounts of O*, DFT's layers rebuild the face or react, so their saturation is unsure, and a real face may go on reacting.", "rev-vdW-DF2": 448.0, "r²SCAN+rVV10": 473.0, "optB88-vdW": 473.0, "RPBE": 448.0}], "agreement": {"margin": 25.0, "all methods but RPBE": {"on_each_member's_sign": {"agree": 3, "disagree": 0}, "on_each_pair's_order": {"agree": 2, "disagree": 0, "too_close_to_tell": 1}}, "all methods": {"on_each_member's_sign": {"agree": 3, "disagree": 0}, "on_each_pair's_order": {"agree": 2, "disagree": 0, "too_close_to_tell": 1}}, "r²SCAN+rVV10 against rev-vdW-DF2": {"on_each_member's_sign": {"agree": 3, "disagree": 0}, "on_each_pair's_order": {"agree": 2, "disagree": 0, "too_close_to_tell": 1}, "mean_difference": 33.3, "mean_absolute_difference_as_percent_of_the_mean_size": 6.6, "mean_absolute_difference_in_changes_between_members_as_percent_of_their_mean_size": 16.7}, "optB88-vdW against rev-vdW-DF2": {"on_each_member's_sign": {"agree": 3, "disagree": 0}, "on_each_pair's_order": {"agree": 2, "disagree": 0, "too_close_to_tell": 1}, "mean_difference": 8.33, "mean_absolute_difference_as_percent_of_the_mean_size": 1.6, "mean_absolute_difference_in_changes_between_members_as_percent_of_their_mean_size": 16.7}}}, {"quantity": "the lowest temperature at which one dose of the precursor by itself leaves a C atom a nm² in broken ligands, in K", "methods_and_checks": ["Our own mean-field simulations of thermal ALD on one face of the film, every 25 °C from 50 to 650 °C, with rate constants from plane-wave DFT: rev-vdW-DF2's structures and vibrations, and each functional's single points. Doses are 10 Pa of the precursor for 2 s and 100 Pa of each co-reactant for 10 s. optB88-vdW is close kin to rev-vdW-DF2, and RPBE has no dispersion, which can give a molecule a false barrier to landing. The model has only the film's own surface and buries free carbon only where a quantity says so, so it can miss the decomposition that ends a real window. It assumes that by-products never return, so that an uphill cycle can run, that a dose of Si or B limits itself, and that just one layer of a compound film can react in a cycle, and mixes freely. It also assumes that H and a co-reactant's own species don't crowd the precursor's, though in DFT's layers they do. Many windows rest on that, so a note gives rev-vdW-DF2's value with shared crowding where it differs. Each cycle has its own list of steps, whose choice can change a carbon-bearing precursor's growth hundreds of times, and decide whether there is any. A full layer can jam, since a step's products need their whole size in it, which can give a false lack of growth. Growth can be very sensitive to those sizes: making one residue 7% smaller cut one cycle's a hundredfold, and giving fragments that differ only in H their own sizes, in place of one, moved some onsets by over 200 K, in several functionals alike. Growth counts as the film's where it's near its composition, the precursor doesn't go on depositing with its residues, and no one foreign solid stays favoured, with over one atom a nm² of its foreign elements on the face, through all the doses (in unlimited growth, the precursor's) of the last cycle, or of most of the last ones where they swing. One usually is after some dose, so a real film may be impure. Growth doesn't count as self-limited where a longer dose of the precursor, or of a co-reactant with Al or Zn, was found to raise the deposit steeply, to several layers. All four functionals put every checked deposition from a halide, a carbonyl or RuO4 too far uphill, by about half of its enthalpy's mean size, so a lack of growth, or etching, may be false even where they agree. This model missed our pass mark against published processes (70% of each outcome right, and temperatures within 50 K, better than guessing their median and 75% in order). So did an earlier version, whose cases guided its changes. It ran at its own doses, on flat faces, and is fitted to no case, but wasn't built blind to any. Growth counted, self-limited or not, at any temperature that the paper tried, unless one foreign solid stayed favoured. The figures are rev-vdW-DF2's. Its new cases are too few for a pass. Of 6 processes that grew the metal, it grew it in 3, but all of those are just old cases with one more dose. In 6 that grew an oxide or a nitride, it grew no metal, but nothing else either. For 7 precursors, its temperatures of decomposition were a mean 219 K from the published ones (42% of the absolute temperature; +162 K with its sign), or 120 K (23%; +40 K) if their carbon can become graphite, against 85 K for guessing their median. Many of the published ones are only upper bounds, and one is disputed. On the old cases, which are no test of the changes, it grew the metal in 19 of the 24 that did (RPBE in 4, and rev-vdW-DF2 in 2 if every adsorbate crowds every other), and wrongly in 3 of the 11 that didn't. It was off by 78 K (16%; +58 K) in 18 lowest reported temperatures of growth, against 47 K for guessing, and by 267 K (50%; +255 K) in 8 of decomposition, or 126 K (24%; +37 K) with graphite, against 86 K. Temperatures outside 50 to 650 °C count as those ends, and without graphite 9 of the 15 precursors didn't decompose below 650 °C. Most of the processes that grew the metal burn the ligands of Ru, Rh or Ir, and none confirms the model's growth from a chloride, or of a silicide or an aluminide. The model also missed our pass mark on published processes for Co, Cu, Ni, Pt, W and four nitrides, with no silicide or aluminide among them. They were listed beforehand, but the model was then changed after runs on closely related cycles, and a few weren't calculated. In rev-vdW-DF2 it grew the metal in 13 of 15 that did (7 if every adsorbate crowds every other, and 4 in RPBE), though two of those were only a Cu precursor's own decomposition. The count stayed at 13 until more of nitrogen's steps were added, which made it 14, but that came after these results had been seen, so the gain is no test. It grew the metal in just 2 of 12 more that had been set aside as poorer tests. It grew a conducting nitride in 2 of 10 that did, and only from 450 °C. Of 28 that gave an oxide, another nitride or nothing, it wrongly grew the conductor in 11 (4 with that crowding), and nothing in 14. With O₂ or O₃ as the only co-reactant, all 12 processes of Co, Cu, Ni and W really gave oxides, but it gave the metal in 7. It was off by a mean 122 K (23% of the absolute temperature; +89 K with its sign) in 11 lowest reported temperatures of growth, most of all on the nitrides, against 79 K for guessing their median. In 11 temperatures of decomposition, many only bounds and none on Cu or Ni, it was off by 264 K (51%; +264 K), or 135 K (26%; +84 K) with graphite, against 66 K. Those figures count as 650 °C the 2 that didn't grow below that, and the 7 that didn't decompose (1 with graphite)."], "members": [{"member": "Ru(0001)", "note": "None up to 923 K in RPBE. Perhaps lower in rev-vdW-DF2, r²SCAN+rVV10 and optB88-vdW. The precursor's carbon has no sink in the model's main runs, so any that stays shuts the face, and limits the growth by assumption. A lack of deposition by the precursor alone, or a window's upper end, is therefore no sign that it's stable. In the other limit, if its carbon can also become graphite with no barrier, which may be too easy, the precursor alone first goes on depositing at 250 °C in rev-vdW-DF2. Only bare C atoms and chains become graphite, so any other fragments can jam the face, and delay that by over 100 K.", "rev-vdW-DF2": 323.0, "r²SCAN+rVV10": 323.0, "optB88-vdW": 323.0}, {"member": "Ru(10-11)", "note": "None up to 923 K in RPBE. Perhaps lower in rev-vdW-DF2, r²SCAN+rVV10 and optB88-vdW. The precursor's carbon has no sink in the model's main runs, so any that stays shuts the face, and limits the growth by assumption. A lack of deposition by the precursor alone, or a window's upper end, is therefore no sign that it's stable. In the other limit, if its carbon can also become graphite with no barrier, which may be too easy, the precursor alone first goes on depositing at 300 °C in rev-vdW-DF2. Only bare C atoms and chains become graphite, so any other fragments can jam the face, and delay that by over 100 K.", "rev-vdW-DF2": 323.0, "r²SCAN+rVV10": 323.0, "optB88-vdW": 323.0}, {"member": "Ru(10-15)", "note": "Perhaps lower in rev-vdW-DF2, r²SCAN+rVV10, optB88-vdW and RPBE. In the model all sites are alike, and each fragment and top has the best place that was found, so on this face every site can act as the step's edge, and the terraces have no paths of their own. As the precursor lands, a ligand already lets go of much of its hold on the metal, so its binding includes that, and its first barriers aren't those of the whole molecule. Whether a search finds such a form is partly chance, and can make similar precursors' binding differ by over 2 eV. The precursor's carbon has no sink in the model's main runs, so any that stays shuts the face, and limits the growth by assumption. A lack of deposition by the precursor alone, or a window's upper end, is therefore no sign that it's stable. In the other limit, if its carbon can also become graphite with no barrier, which may be too easy, the precursor alone first goes on depositing at 275 °C in rev-vdW-DF2. Only bare C atoms and chains become graphite, so any other fragments can jam the face, and delay that by over 100 K.", "rev-vdW-DF2": 323.0, "r²SCAN+rVV10": 323.0, "optB88-vdW": 323.0, "RPBE": 323.0}], "agreement": {"margin": 25.0, "all methods but RPBE": {"on_each_member's_sign": {"agree": 3, "disagree": 0}, "on_each_pair's_order": {"agree": 0, "disagree": 0, "too_close_to_tell": 3}}, "all methods": {"on_each_member's_sign": {"agree": 3, "disagree": 0}, "on_each_pair's_order": {"agree": 0, "disagree": 0, "too_close_to_tell": 3}}, "r²SCAN+rVV10 against rev-vdW-DF2": {"on_each_member's_sign": {"agree": 3, "disagree": 0}, "on_each_pair's_order": {"agree": 0, "disagree": 0, "too_close_to_tell": 3}, "mean_difference": 0.0, "mean_absolute_difference_as_percent_of_the_mean_size": 0.0, "mean_absolute_difference_in_changes_between_members_as_percent_of_their_mean_size": null}, "optB88-vdW against rev-vdW-DF2": {"on_each_member's_sign": {"agree": 3, "disagree": 0}, "on_each_pair's_order": {"agree": 0, "disagree": 0, "too_close_to_tell": 3}, "mean_difference": 0.0, "mean_absolute_difference_as_percent_of_the_mean_size": 0.0, "mean_absolute_difference_in_changes_between_members_as_percent_of_their_mean_size": null}}}, {"quantity": "the lowest temperature at which the precursor by itself goes on depositing if its carbon can also become graphite with no barrier, in K", "methods_and_checks": ["Our own mean-field simulations of thermal ALD on one face of the film, every 25 °C from 50 to 650 °C, with rate constants from plane-wave DFT: rev-vdW-DF2's structures and vibrations, and each functional's single points. Doses are 10 Pa of the precursor for 2 s and 100 Pa of each co-reactant for 10 s. optB88-vdW is close kin to rev-vdW-DF2, and RPBE has no dispersion, which can give a molecule a false barrier to landing. The model has only the film's own surface and buries free carbon only where a quantity says so, so it can miss the decomposition that ends a real window. It assumes that by-products never return, so that an uphill cycle can run, that a dose of Si or B limits itself, and that just one layer of a compound film can react in a cycle, and mixes freely. It also assumes that H and a co-reactant's own species don't crowd the precursor's, though in DFT's layers they do. Many windows rest on that, so a note gives rev-vdW-DF2's value with shared crowding where it differs. Each cycle has its own list of steps, whose choice can change a carbon-bearing precursor's growth hundreds of times, and decide whether there is any. A full layer can jam, since a step's products need their whole size in it, which can give a false lack of growth. Growth can be very sensitive to those sizes: making one residue 7% smaller cut one cycle's a hundredfold, and giving fragments that differ only in H their own sizes, in place of one, moved some onsets by over 200 K, in several functionals alike. Growth counts as the film's where it's near its composition, the precursor doesn't go on depositing with its residues, and no one foreign solid stays favoured, with over one atom a nm² of its foreign elements on the face, through all the doses (in unlimited growth, the precursor's) of the last cycle, or of most of the last ones where they swing. One usually is after some dose, so a real film may be impure. Growth doesn't count as self-limited where a longer dose of the precursor, or of a co-reactant with Al or Zn, was found to raise the deposit steeply, to several layers. All four functionals put every checked deposition from a halide, a carbonyl or RuO4 too far uphill, by about half of its enthalpy's mean size, so a lack of growth, or etching, may be false even where they agree. This model missed our pass mark against published processes (70% of each outcome right, and temperatures within 50 K, better than guessing their median and 75% in order). So did an earlier version, whose cases guided its changes. It ran at its own doses, on flat faces, and is fitted to no case, but wasn't built blind to any. Growth counted, self-limited or not, at any temperature that the paper tried, unless one foreign solid stayed favoured. The figures are rev-vdW-DF2's. Its new cases are too few for a pass. Of 6 processes that grew the metal, it grew it in 3, but all of those are just old cases with one more dose. In 6 that grew an oxide or a nitride, it grew no metal, but nothing else either. For 7 precursors, its temperatures of decomposition were a mean 219 K from the published ones (42% of the absolute temperature; +162 K with its sign), or 120 K (23%; +40 K) if their carbon can become graphite, against 85 K for guessing their median. Many of the published ones are only upper bounds, and one is disputed. On the old cases, which are no test of the changes, it grew the metal in 19 of the 24 that did (RPBE in 4, and rev-vdW-DF2 in 2 if every adsorbate crowds every other), and wrongly in 3 of the 11 that didn't. It was off by 78 K (16%; +58 K) in 18 lowest reported temperatures of growth, against 47 K for guessing, and by 267 K (50%; +255 K) in 8 of decomposition, or 126 K (24%; +37 K) with graphite, against 86 K. Temperatures outside 50 to 650 °C count as those ends, and without graphite 9 of the 15 precursors didn't decompose below 650 °C. Most of the processes that grew the metal burn the ligands of Ru, Rh or Ir, and none confirms the model's growth from a chloride, or of a silicide or an aluminide. The model also missed our pass mark on published processes for Co, Cu, Ni, Pt, W and four nitrides, with no silicide or aluminide among them. They were listed beforehand, but the model was then changed after runs on closely related cycles, and a few weren't calculated. In rev-vdW-DF2 it grew the metal in 13 of 15 that did (7 if every adsorbate crowds every other, and 4 in RPBE), though two of those were only a Cu precursor's own decomposition. The count stayed at 13 until more of nitrogen's steps were added, which made it 14, but that came after these results had been seen, so the gain is no test. It grew the metal in just 2 of 12 more that had been set aside as poorer tests. It grew a conducting nitride in 2 of 10 that did, and only from 450 °C. Of 28 that gave an oxide, another nitride or nothing, it wrongly grew the conductor in 11 (4 with that crowding), and nothing in 14. With O₂ or O₃ as the only co-reactant, all 12 processes of Co, Cu, Ni and W really gave oxides, but it gave the metal in 7. It was off by a mean 122 K (23% of the absolute temperature; +89 K with its sign) in 11 lowest reported temperatures of growth, most of all on the nitrides, against 79 K for guessing their median. In 11 temperatures of decomposition, many only bounds and none on Cu or Ni, it was off by 264 K (51%; +264 K), or 135 K (26%; +84 K) with graphite, against 66 K. Those figures count as 650 °C the 2 that didn't grow below that, and the 7 that didn't decompose (1 with graphite)."], "members": [{"member": "Ru(0001)", "note": "No temperature can be given in RPBE. The precursor's carbon has no sink in the model's main runs, so any that stays shuts the face, and limits the growth by assumption. A lack of deposition by the precursor alone, or a window's upper end, is therefore no sign that it's stable. In the other limit, if its carbon can also become graphite with no barrier, which may be too easy, the precursor alone first goes on depositing at 250 °C in rev-vdW-DF2. Only bare C atoms and chains become graphite, so any other fragments can jam the face, and delay that by over 100 K.", "rev-vdW-DF2": 523.0, "r²SCAN+rVV10": 548.0, "optB88-vdW": 523.0}, {"member": "Ru(10-11)", "note": "No temperature can be given in RPBE. The precursor's carbon has no sink in the model's main runs, so any that stays shuts the face, and limits the growth by assumption. A lack of deposition by the precursor alone, or a window's upper end, is therefore no sign that it's stable. In the other limit, if its carbon can also become graphite with no barrier, which may be too easy, the precursor alone first goes on depositing at 300 °C in rev-vdW-DF2. Only bare C atoms and chains become graphite, so any other fragments can jam the face, and delay that by over 100 K.", "rev-vdW-DF2": 573.0, "r²SCAN+rVV10": 623.0, "optB88-vdW": 573.0}, {"member": "Ru(10-15)", "note": "In the model all sites are alike, and each fragment and top has the best place that was found, so on this face every site can act as the step's edge, and the terraces have no paths of their own. As the precursor lands, a ligand already lets go of much of its hold on the metal, so its binding includes that, and its first barriers aren't those of the whole molecule. Whether a search finds such a form is partly chance, and can make similar precursors' binding differ by over 2 eV. The precursor's carbon has no sink in the model's main runs, so any that stays shuts the face, and limits the growth by assumption. A lack of deposition by the precursor alone, or a window's upper end, is therefore no sign that it's stable. In the other limit, if its carbon can also become graphite with no barrier, which may be too easy, the precursor alone first goes on depositing at 275 °C in rev-vdW-DF2. Only bare C atoms and chains become graphite, so any other fragments can jam the face, and delay that by over 100 K.", "rev-vdW-DF2": 548.0, "r²SCAN+rVV10": 598.0, "optB88-vdW": 573.0, "RPBE": 548.0}], "agreement": {"margin": 25.0, "all methods but RPBE": {"on_each_member's_sign": {"agree": 3, "disagree": 0}, "on_each_pair's_order": {"agree": 1, "disagree": 0, "too_close_to_tell": 2}}, "all methods": {"on_each_member's_sign": {"agree": 3, "disagree": 0}, "on_each_pair's_order": {"agree": 1, "disagree": 0, "too_close_to_tell": 2}}, "r²SCAN+rVV10 against rev-vdW-DF2": {"on_each_member's_sign": {"agree": 3, "disagree": 0}, "on_each_pair's_order": {"agree": 1, "disagree": 0, "too_close_to_tell": 2}, "mean_difference": 41.7, "mean_absolute_difference_as_percent_of_the_mean_size": 7.6, "mean_absolute_difference_in_changes_between_members_as_percent_of_their_mean_size": 50.0}, "optB88-vdW against rev-vdW-DF2": {"on_each_member's_sign": {"agree": 3, "disagree": 0}, "on_each_pair's_order": {"agree": 1, "disagree": 0, "too_close_to_tell": 2}, "mean_difference": 8.33, "mean_absolute_difference_as_percent_of_the_mean_size": 1.5, "mean_absolute_difference_in_changes_between_members_as_percent_of_their_mean_size": 50.0}}}, {"quantity": "the width of the film's window of self-limited growth up to 400 °C, in K (25 for each temperature in it)", "methods_and_checks": ["Our own mean-field simulations of thermal ALD on one face of the film, every 25 °C from 50 to 650 °C, with rate constants from plane-wave DFT: rev-vdW-DF2's structures and vibrations, and each functional's single points. Doses are 10 Pa of the precursor for 2 s and 100 Pa of each co-reactant for 10 s. optB88-vdW is close kin to rev-vdW-DF2, and RPBE has no dispersion, which can give a molecule a false barrier to landing. The model has only the film's own surface and buries free carbon only where a quantity says so, so it can miss the decomposition that ends a real window. It assumes that by-products never return, so that an uphill cycle can run, that a dose of Si or B limits itself, and that just one layer of a compound film can react in a cycle, and mixes freely. It also assumes that H and a co-reactant's own species don't crowd the precursor's, though in DFT's layers they do. Many windows rest on that, so a note gives rev-vdW-DF2's value with shared crowding where it differs. Each cycle has its own list of steps, whose choice can change a carbon-bearing precursor's growth hundreds of times, and decide whether there is any. A full layer can jam, since a step's products need their whole size in it, which can give a false lack of growth. Growth can be very sensitive to those sizes: making one residue 7% smaller cut one cycle's a hundredfold, and giving fragments that differ only in H their own sizes, in place of one, moved some onsets by over 200 K, in several functionals alike. Growth counts as the film's where it's near its composition, the precursor doesn't go on depositing with its residues, and no one foreign solid stays favoured, with over one atom a nm² of its foreign elements on the face, through all the doses (in unlimited growth, the precursor's) of the last cycle, or of most of the last ones where they swing. One usually is after some dose, so a real film may be impure. Growth doesn't count as self-limited where a longer dose of the precursor, or of a co-reactant with Al or Zn, was found to raise the deposit steeply, to several layers. All four functionals put every checked deposition from a halide, a carbonyl or RuO4 too far uphill, by about half of its enthalpy's mean size, so a lack of growth, or etching, may be false even where they agree. This model missed our pass mark against published processes (70% of each outcome right, and temperatures within 50 K, better than guessing their median and 75% in order). So did an earlier version, whose cases guided its changes. It ran at its own doses, on flat faces, and is fitted to no case, but wasn't built blind to any. Growth counted, self-limited or not, at any temperature that the paper tried, unless one foreign solid stayed favoured. The figures are rev-vdW-DF2's. Its new cases are too few for a pass. Of 6 processes that grew the metal, it grew it in 3, but all of those are just old cases with one more dose. In 6 that grew an oxide or a nitride, it grew no metal, but nothing else either. For 7 precursors, its temperatures of decomposition were a mean 219 K from the published ones (42% of the absolute temperature; +162 K with its sign), or 120 K (23%; +40 K) if their carbon can become graphite, against 85 K for guessing their median. Many of the published ones are only upper bounds, and one is disputed. On the old cases, which are no test of the changes, it grew the metal in 19 of the 24 that did (RPBE in 4, and rev-vdW-DF2 in 2 if every adsorbate crowds every other), and wrongly in 3 of the 11 that didn't. It was off by 78 K (16%; +58 K) in 18 lowest reported temperatures of growth, against 47 K for guessing, and by 267 K (50%; +255 K) in 8 of decomposition, or 126 K (24%; +37 K) with graphite, against 86 K. Temperatures outside 50 to 650 °C count as those ends, and without graphite 9 of the 15 precursors didn't decompose below 650 °C. Most of the processes that grew the metal burn the ligands of Ru, Rh or Ir, and none confirms the model's growth from a chloride, or of a silicide or an aluminide. The model also missed our pass mark on published processes for Co, Cu, Ni, Pt, W and four nitrides, with no silicide or aluminide among them. They were listed beforehand, but the model was then changed after runs on closely related cycles, and a few weren't calculated. In rev-vdW-DF2 it grew the metal in 13 of 15 that did (7 if every adsorbate crowds every other, and 4 in RPBE), though two of those were only a Cu precursor's own decomposition. The count stayed at 13 until more of nitrogen's steps were added, which made it 14, but that came after these results had been seen, so the gain is no test. It grew the metal in just 2 of 12 more that had been set aside as poorer tests. It grew a conducting nitride in 2 of 10 that did, and only from 450 °C. Of 28 that gave an oxide, another nitride or nothing, it wrongly grew the conductor in 11 (4 with that crowding), and nothing in 14. With O₂ or O₃ as the only co-reactant, all 12 processes of Co, Cu, Ni and W really gave oxides, but it gave the metal in 7. It was off by a mean 122 K (23% of the absolute temperature; +89 K with its sign) in 11 lowest reported temperatures of growth, most of all on the nitrides, against 79 K for guessing their median. In 11 temperatures of decomposition, many only bounds and none on Cu or Ni, it was off by 264 K (51%; +264 K), or 135 K (26%; +84 K) with graphite, against 66 K. Those figures count as 650 °C the 2 that didn't grow below that, and the 7 that didn't decompose (1 with graphite)."], "members": [{"member": "Ru(0001)", "note": "With shared crowding, 0 K. The precursor's own deposition leaves 0 K of rev-vdW-DF2's window if its carbon can also become graphite with no barrier. At 375 °C rev-vdW-DF2 favours solid C after Ru(EtCp)(dmpd), by 0.73 eV an atom; and RuO2 after O2, by 0.61 eV an atom. The model keeps such atoms on top, for another dose to remove, so a real film may be less pure, or that solid. The precursor's carbon has no sink in the model's main runs, so any that stays shuts the face, and limits the growth by assumption. A lack of deposition by the precursor alone, or a window's upper end, is therefore no sign that it's stable. In the other limit, if its carbon can also become graphite with no barrier, which may be too easy, the precursor alone first goes on depositing at 250 °C in rev-vdW-DF2. Only bare C atoms and chains become graphite, so any other fragments can jam the face, and delay that by over 100 K. RuO2 leaves as fast as its vapour pressure in the model allows at 500 °C in RPBE. That rate is an upper bound, and the pressure can be several powers of ten off, so any etching, onset or end of growth there is unsure. Up to 400 °C the film is etched as RuO4 in only some functionals (350 to 400 °C in RPBE), so that may be their error.", "rev-vdW-DF2": 100.0, "r²SCAN+rVV10": 50.0, "optB88-vdW": 100.0, "RPBE": 0.0}, {"member": "Ru(10-11)", "note": "With shared crowding, 0 K. The precursor's own deposition leaves 125 K of rev-vdW-DF2's window if its carbon can also become graphite with no barrier. At 300 °C rev-vdW-DF2 favours solid C after Ru(EtCp)(dmpd), by 0.43 eV an atom; and RuO2 after O2, by 0.68 eV an atom. The model keeps such atoms on top, for another dose to remove, so a real film may be less pure, or that solid. The precursor's carbon has no sink in the model's main runs, so any that stays shuts the face, and limits the growth by assumption. A lack of deposition by the precursor alone, or a window's upper end, is therefore no sign that it's stable. In the other limit, if its carbon can also become graphite with no barrier, which may be too easy, the precursor alone first goes on depositing at 300 °C in rev-vdW-DF2. Only bare C atoms and chains become graphite, so any other fragments can jam the face, and delay that by over 100 K. RuO3 leaves as fast as its vapour pressure in the model allows at 625 to 650 °C in r²SCAN+rVV10. That rate is an upper bound, and the pressure can be several powers of ten off, so any etching, onset or end of growth there is unsure. Up to 400 °C the film is etched as RuO4 in only some functionals (325 to 400 °C in RPBE), so that may be their error. Near or below the simulated amounts of O*, DFT's layers rebuild the face or react, so their saturation is unsure, and a real face may go on reacting.", "rev-vdW-DF2": 225.0, "r²SCAN+rVV10": 200.0, "optB88-vdW": 225.0, "RPBE": 0.0}, {"member": "Ru(10-15)", "note": "With shared crowding, 25 K. The precursor's own deposition leaves 125 K of rev-vdW-DF2's window if its carbon can also become graphite with no barrier. At 300 °C rev-vdW-DF2 favours solid C after Ru(EtCp)(dmpd), by 0.08 eV an atom; and RuO2 after O2, by 0.68 eV an atom. The model keeps such atoms on top, for another dose to remove, so a real film may be less pure, or that solid. In the model all sites are alike, and each fragment and top has the best place that was found, so on this face every site can act as the step's edge, and the terraces have no paths of their own. As the precursor lands, a ligand already lets go of much of its hold on the metal, so its binding includes that, and its first barriers aren't those of the whole molecule. Whether a search finds such a form is partly chance, and can make similar precursors' binding differ by over 2 eV. The precursor's carbon has no sink in the model's main runs, so any that stays shuts the face, and limits the growth by assumption. A lack of deposition by the precursor alone, or a window's upper end, is therefore no sign that it's stable. In the other limit, if its carbon can also become graphite with no barrier, which may be too easy, the precursor alone first goes on depositing at 275 °C in rev-vdW-DF2. Only bare C atoms and chains become graphite, so any other fragments can jam the face, and delay that by over 100 K. RuO2 or RuO3 leaves as fast as its vapour pressure in the model allows at 550 to 650 °C in rev-vdW-DF2; 600 to 650 °C in r²SCAN+rVV10; 525 to 650 °C in optB88-vdW; 400 to 575 °C in RPBE. That rate is an upper bound, and the pressure can be several powers of ten off, so any etching, onset or end of growth there is unsure. Up to 400 °C the film is etched as RuO4 in only some functionals (250 to 400 °C in RPBE), so that may be their error. Near or below the simulated amounts of O*, DFT's layers rebuild the face or react, so their saturation is unsure, and a real face may go on reacting.", "rev-vdW-DF2": 250.0, "r²SCAN+rVV10": 225.0, "optB88-vdW": 225.0, "RPBE": 75.0}], "agreement": {"margin": 25.0, "all methods but RPBE": {"on_each_member's_sign": {"agree": 3, "disagree": 0}, "on_each_pair's_order": {"agree": 2, "disagree": 0, "too_close_to_tell": 1}}, "all methods": {"on_each_member's_sign": {"agree": 1, "disagree": 0, "too_close_to_tell": 2}, "on_each_pair's_order": {"agree": 1, "disagree": 0, "too_close_to_tell": 2}}, "r²SCAN+rVV10 against rev-vdW-DF2": {"on_each_member's_sign": {"agree": 3, "disagree": 0}, "on_each_pair's_order": {"agree": 2, "disagree": 0, "too_close_to_tell": 1}, "mean_difference": -33.3, "mean_absolute_difference_as_percent_of_the_mean_size": 17.4, "mean_absolute_difference_in_changes_between_members_as_percent_of_their_mean_size": 16.7}, "optB88-vdW against rev-vdW-DF2": {"on_each_member's_sign": {"agree": 3, "disagree": 0}, "on_each_pair's_order": {"agree": 2, "disagree": 0, "too_close_to_tell": 1}, "mean_difference": -8.33, "mean_absolute_difference_as_percent_of_the_mean_size": 4.3, "mean_absolute_difference_in_changes_between_members_as_percent_of_their_mean_size": 16.7}, "RPBE against rev-vdW-DF2": {"on_each_member's_sign": {"agree": 1, "disagree": 0, "too_close_to_tell": 2}, "on_each_pair's_order": {"agree": 1, "disagree": 0, "too_close_to_tell": 2}, "mean_difference": -167.0, "mean_absolute_difference_as_percent_of_the_mean_size": 87.0, "mean_absolute_difference_in_changes_between_members_as_percent_of_their_mean_size": 83.3}}}]}